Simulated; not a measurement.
{"series": "added HX (10.5 per nm², or 14/3 for each (1×1) cell of the unreconstructed face), on bare monoclinic ZrO₂(-111)", "what_changes": "the halogen X", "about": "These values are gathered from the members' own records, and the series may have further members that aren't given here. A pair of members is compared in the methods that have both. The methods disagree on it if two put it in opposite orders, each by more than any stated margin, and it's otherwise too close to tell if one is within that margin. Signs are counted likewise. A percentage is null where the mean size is within the margin. Agreement between methods doesn't show that they're right.", "quantities": [{"quantity": "the mean energy of HX(g) → HX(surface, split or whole), in eV", "methods_and_checks": ["r²SCAN+rVV10, on the lowest structures that a search on learned potentials and DFT's relaxations found. A mean or a change counts from the starting surface. RPBE, rev-vdW-DF2 and HSE06 are single points on the r²SCAN+rVV10 structures and lattice, and of those only rev-vdW-DF2 has dispersion. The cell keeps the untreated lattice, so a modified layer can be strained. Energies have no zero-point, thermal or spin–orbit terms, and none is a barrier. These values haven't been checked against measurements."], "members": [{"member": "F", "note": "Back bonds broken in the cell: 14. Added atoms that lie beneath a neighbour, other than H on N, O or a halogen: 1. Atoms other than H, N, O, S and halogens that lie over 1.2 Å from the starting places that they best match: 1 Zr (up to 3.2 Å; 1 lifted by over 1.5 Å, and at most 2.4). Still whole: 0 of the 14 HF. New bonds among the surface's own atoms: 1 Zr–O. Formed, and still on the surface: 5 H₂O (4 bonded to an atom of the surface).", "r²SCAN+rVV10": -1.54, "RPBE": -0.95, "rev-vdW-DF2": -1.34, "HSE06": -1.28}, {"member": "Cl", "note": "Back bonds broken in the cell: 11. Added atoms that lie beneath a neighbour, other than H on N, O or a halogen: 2. Atoms other than H, N, O, S and halogens that lie over 1.2 Å from the starting places that they best match: 1 Zr (up to 5.5 Å; 1 lifted by over 1.5 Å, and at most 4.8). Still whole: 1 of the 14 HCl. New bonds among the surface's own atoms: 2 Zr–O. Formed, and still on the surface: 2 H₂O (2 bonded to an atom of the surface) and 1 H₃O⁺.", "r²SCAN+rVV10": -1.09, "RPBE": -0.47, "rev-vdW-DF2": -0.95, "HSE06": -0.84}, {"member": "Br", "note": "Back bonds broken in the cell: 6. Added atoms that lie beneath a neighbour, other than H on N, O or a halogen: 0. Still whole: 5 of the 14 HBr. New bonds among the surface's own atoms: 3 Zr–O. Formed, and still on the surface: 3 H₂O (3 bonded to an atom of the surface).", "r²SCAN+rVV10": -1.05, "RPBE": -0.32, "rev-vdW-DF2": -0.89, "HSE06": -0.75}], "agreement": {"margin": 0.03, "all methods": {"on_each_member's_sign": {"agree": 3, "disagree": 0}, "on_each_pair's_order": {"agree": 3, "disagree": 0}}, "RPBE against r²SCAN+rVV10": {"on_each_member's_sign": {"agree": 3, "disagree": 0}, "on_each_pair's_order": {"agree": 3, "disagree": 0}, "mean_difference": 0.647, "mean_absolute_difference_as_percent_of_the_mean_size": 52.7, "mean_absolute_difference_in_changes_between_members_as_percent_of_their_mean_size": 28.6}, "rev-vdW-DF2 against r²SCAN+rVV10": {"on_each_member's_sign": {"agree": 3, "disagree": 0}, "on_each_pair's_order": {"agree": 3, "disagree": 0}, "mean_difference": 0.167, "mean_absolute_difference_as_percent_of_the_mean_size": 13.6, "mean_absolute_difference_in_changes_between_members_as_percent_of_their_mean_size": 12.2}, "HSE06 against r²SCAN+rVV10": {"on_each_member's_sign": {"agree": 3, "disagree": 0}, "on_each_pair's_order": {"agree": 3, "disagree": 0}, "mean_difference": 0.27, "mean_absolute_difference_as_percent_of_the_mean_size": 22.0, "mean_absolute_difference_in_changes_between_members_as_percent_of_their_mean_size": 10.2}}}, {"quantity": "the rise of the vacuum level over the slab's inside, in eV", "methods_and_checks": ["r²SCAN+rVV10, on the lowest structures that a search on learned potentials and DFT's relaxations found. A mean or a change counts from the starting surface. RPBE, rev-vdW-DF2 and HSE06 are single points on the r²SCAN+rVV10 structures and lattice, and of those only rev-vdW-DF2 has dispersion. The cell keeps the untreated lattice, so a modified layer can be strained. Energies have no zero-point, thermal or spin–orbit terms, and none is a barrier. These values haven't been checked against measurements. A rebuilt layer's shift of levels depends on the structure that its search ended in, which all the methods share. In 76 such layers a second search moved it by a mean 22% (0.24 eV) in r²SCAN+rVV10, and by up to 2 eV, with a change of sign. It moved 78 plain overlayers' shifts by a mean 4%, and seven of those by 0.05 to 0.5 eV."], "members": [{"member": "F", "r²SCAN+rVV10": 0.18, "RPBE": 0.21, "rev-vdW-DF2": 0.11, "HSE06": 0.27}, {"member": "Cl", "r²SCAN+rVV10": 2.1, "RPBE": 2.1, "rev-vdW-DF2": 1.92, "HSE06": 2.2}, {"member": "Br", "RPBE": 1.99, "rev-vdW-DF2": 1.81, "HSE06": 2.09}]}, {"quantity": "the energy to take off ZrX₄(g), in eV", "methods_and_checks": ["r²SCAN+rVV10. Each value is one local removal from the lowest structure that a search found, with ligands from within 5 Å. What stays behind was only relaxed, so a value is an upper bound, and can jump by several eV between members with the atom that was within reach and how well its hole heals. All the methods share those structures, so their agreement doesn't make such a jump a trend in etching. None has been checked against a measurement. RPBE, rev-vdW-DF2 and HSE06 are single points on the r²SCAN+rVV10 structures and lattice, and of those only rev-vdW-DF2 has dispersion. The cell keeps the untreated lattice, so a modified layer can be strained. Energies have no zero-point, thermal or spin–orbit terms, and none is a barrier."], "members": [{"member": "F", "note": "Bonds cut: 2 Zr–F and 1 Zr–O. It had 4 of its 4 ligands already.", "r²SCAN+rVV10": 3.05, "RPBE": 1.48, "rev-vdW-DF2": 2.55, "HSE06": 2.31}, {"member": "Cl", "note": "Bonds cut: 2 Zr–Cl. It had 4 of its 4 ligands already.", "r²SCAN+rVV10": 1.55, "RPBE": -0.05, "rev-vdW-DF2": 1.29, "HSE06": 0.74}, {"member": "Br", "note": "Bonds cut: 3 Zr–Br, 5 Zr–O and 2 Br–H. It had 2 of its 4 ligands, but by the net change it left 1 of those behind, and took 3 from other atoms. With the rest in its lowest known form it would be 2.28 eV in r²SCAN+rVV10.", "RPBE": -0.39, "rev-vdW-DF2": 2.32, "HSE06": 1.31}]}, {"quantity": "the energy to take off H₂O(g), in eV", "methods_and_checks": ["r²SCAN+rVV10. Each value is one local removal from the lowest structure that a search found, with ligands from within 5 Å. What stays behind was only relaxed, so a value is an upper bound, and can jump by several eV between members with the atom that was within reach and how well its hole heals. All the methods share those structures, so their agreement doesn't make such a jump a trend in etching. None has been checked against a measurement. RPBE, rev-vdW-DF2 and HSE06 are single points on the r²SCAN+rVV10 structures and lattice, and of those only rev-vdW-DF2 has dispersion. The cell keeps the untreated lattice, so a modified layer can be strained. Energies have no zero-point, thermal or spin–orbit terms, and none is a barrier."], "members": [{"member": "F", "note": "Bonds cut: none. It had 2 of its 2 ligands already.", "r²SCAN+rVV10": 0.99, "RPBE": 0.56, "rev-vdW-DF2": 0.93, "HSE06": 0.8}, {"member": "Cl", "note": "Bonds cut: 1 Zr–O, 1 O–H and 1 Cl–H. It had 2 of its 2 ligands, but by the net change it left 1 of those behind, and took 1 from other atoms.", "r²SCAN+rVV10": 0.85, "RPBE": 0.47, "rev-vdW-DF2": 0.78, "HSE06": 0.62}, {"member": "Br", "note": "Bonds cut: 1 Zr–O. It had 2 of its 2 ligands already.", "RPBE": 0.47, "rev-vdW-DF2": 1.03, "HSE06": 0.86}]}]}